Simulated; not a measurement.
{"material": "F-43m ZnSe(100) on Pnma Sr₂Si(001)", "family": "junctions of semiconductors and insulators", "design": {"substrate": "Sr2Si", "film": "ZnSe", "fit": 1}, "method": "One abrupt interface between two stoichiometric slabs in vacuum, at 0 K, with the film strained to the substrate. Indices are on the axes of each space group's standard setting. Each crystal was relaxed beforehand in r²SCAN+rVV10 in VASP. The learned potential PET-MAD ranked its faces and endings, and with D3 chose the arrangement, and but for magnetic metals and some other magnets set the film's thinning and inner displacements and each slab's far face, which DFT holds as they are. r²SCAN+rVV10 in our DFT code (PAW, 480 eV, dipole correction) relaxed up to 6 Å on each side of the interface, and the same atoms of each slab alone, for up to three pairs of endings. The values are those of the pair with the highest work of separation less the cost of its two cuts, which is the potential's less what the bare slabs gain in DFT. Band edges are those of the unstrained bulk crystals in HSE06, plus any spin–orbit shift from r²SCAN in VASP, lined up by the atoms' potentials in each slab's middle, and followed to the interface along any field there.", "check_against_measurements": {"summary": "The valence offsets were compared with published measurements on 103 pairs, whatever face was measured, and the conduction offsets on 40, many of them derived from measured gaps. They were 0.91 and 0.93 eV off (root mean square). Half of the valence offsets were within 0.38 eV, but 19 missed by over 1 eV, and the worst by 3.9 eV. Sorted afterwards, those with a face that is said to be made neutral by a partly filled plane, or with a warning of a field, did no better than predicting no change, and those with a gap of over 6 eV were about 1.2 eV off. The work and the dipole are unchecked. About a fifth of the library was added after this comparison: most of its magnets, ordered alloys and semimetals, every crystal of over 24 atoms, and those with Pr, Nd or a noble gas.", "properties": {"valence offset": {"bar": "missed, with a mean error in a change of 0.92 eV, against a bar of 0.35 and 1.76 for predicting no change", "least_change_taken_as_resolved": "0.95 eV"}, "conduction offset": {"bar": "missed, with a mean error in a change of 0.70 eV, against a bar of 0.35 and 1.42 for predicting no change", "least_change_taken_as_resolved": "0.95 eV"}}}, "known_limit": "Our DFT code often warns that a k-mesh, which is shifted off Γ, lacks the crystal's symmetry. For 107 bulk crystals with that warning, the HSE06 gaps were within 0.1 eV of VASP's. Its effect on the slabs is untested.", "warnings": ["Nothing tests how far the two crystals would react in time, or whether this interface could be grown. Other faces, endings or oxygen contents can give very different values."], "caution": "Some of these results are doubtful; see the notes after them.", "substrate": {"formula": "Sr2Si", "space_group": "Pnma", "lattice_lengths_A": [8.091, 5.12, 9.56], "face": "(001)", "cells_in_the_ending": 1, "outer_planes_before_relaxing": "Sr, SrSi at 0.8 Å, SrSi at 2.5 Å", "on_the_relaxed_bare_face": "each element's outermost atom lies at a depth of 0.0 Å for Sr and 0.8 Å for Si", "hse06_gap_eV": 0.79, "r2scan_rvv10_gap_without_spin_orbit_coupling_eV": 0.59, "spin_orbit_coupling_included": true, "bare_ionisation_energy_eV": 2.72, "bare_electron_affinity_eV": 1.93}, "film": {"formula": "ZnSe", "space_group": "F-43m", "lattice_lengths_A": [5.645, 5.645, 5.645], "face": "(100)", "cells_in_the_ending": 2, "outer_planes_before_relaxing": "Zn, Se₂ at 1.4 Å, Zn₂ at 2.8 Å", "on_the_relaxed_bare_face": "each element's outermost atom lies at a depth of 0.0 Å for Zn and 0.1 Å for Se", "note": "The lattice lengths are the unstrained crystal's, and the bare levels the strained film's.", "hse06_gap_eV": 2.34, "r2scan_rvv10_gap_without_spin_orbit_coupling_eV": 1.87, "spin_orbit_coupling_included": true, "bare_ionisation_energy_eV": 5.83, "bare_electron_affinity_eV": 3.49}, "fit": "8 cells of ZnSe(100) on 3 of Sr₂Si(001), with [011] along [100], in 124.3 Å² and 202 atoms; the film is strained by +1.4% and −3.8% in the plane and +1.4% along its normal", "values": {"valence_offset_eV": -1.5, "conduction_offset_eV": 0.04, "work_of_separation_J_per_m2": 1.29, "shortest_distance_across_A": 2.37, "interface_dipole_eV": 1.61, "alignment": "between types I and II, as the two conduction edges are nearly level"}, "standard_errors": {}, "definitions": {"valence_offset_eV": "The film's valence edge less the substrate's.", "conduction_offset_eV": "The film's conduction edge less the substrate's.", "work_of_separation_J_per_m2": "The energy to part the interface into two relaxed slabs, with the film still strained.", "shortest_distance_across_A": "The shortest distance between an atom of the substrate and one of the film.", "interface_dipole_eV": "How far joining raises the film's levels against the substrate's, from where a common vacuum level puts them."}, "search": ["the learned potential PET-MAD, with D3's dispersion, relaxed 32 placings of 2 pairs of endings, and has a work of separation of 1.37 J/m² for this one", "Sr₂Si ends, before relaxing and in one cell of its face, in Sr, SrSi at 0.8 Å, SrSi at 2.5 Å", "ZnSe(100) is made neutral by a partly filled outer plane, and ends, before relaxing and in 2 cells of its face, in Zn, Se₂ at 1.4 Å, Zn₂ at 2.8 Å"], "other_endings": ["in the same DFT with ZnSe ending in Se, Zn₂ at 1.4 Å, Se₂ at 2.8 Å, which ranks 0.04 J/m² behind: valence offset −1.72 eV, conduction offset −0.17 eV, dipole +2.81 eV and work of separation 1.53 J/m², with a bare ionisation energy of 7.24 eV for ZnSe and Zn–Si nearest across (its joined cell's furthest atom, of Se, moved 3.19 Å; less sure, for a rearranged joined cell)"], "bonding": "shortest distance across 2.37 Å (Zn–Si, the film's atom first); contacts within 1.17 times their covalent radii and 0.7 Å of both atoms' shortest: Zn–Si 4.0 per nm² at 2.37–2.61 Å, Zn–Sr 2.4 per nm² at 2.98–3.09 Å, Se–Sr 12.9 per nm² at 3.06–3.67 Å", "structure": {"cell_A": [[0.0, 8.091, 0.0], [-15.361, 0.0, 0.0], [0.0, 0.0, 56.0]], "symbols": "Sr Si Sr Sr Si Sr Sr Si Sr Sr Si Sr Sr Si Sr Sr Si Sr Sr Si Sr Sr Si Sr Sr Si Sr Sr Si Sr Sr Si Sr Sr Si Sr Sr Si Sr Sr Si Sr Sr Si Sr Sr Si Sr Sr Si Sr Sr Si Sr Sr Si Sr Sr Si Sr Sr Si Sr Sr Si Sr Sr Si Sr Sr Si Sr Sr Si Sr Sr Si Sr Sr Si Sr Sr Si Sr Sr Si Sr Sr Si Sr Zn Se Se Zn Zn Se Se Zn Zn Se Se Zn Zn Se Se Zn Zn Se Se Zn Zn Se Se Zn Zn Se Se Zn Zn Se Se Zn Zn Se Se Zn Zn Se Se Zn Zn Se Se Zn Zn Se Se Zn Zn Se Se Zn Zn Se Se Zn Zn Se Se Zn Zn Se Se Zn Zn Se Se Zn Zn Se Se Zn Zn Se Se Zn Zn Se Se Zn Zn Se Se Zn Zn Se Se Zn Zn Se Se Zn Zn Se Se Zn Zn Se Se Zn Zn Se Se Zn Zn Se Se Zn Zn Se Se Zn", "substrate_atoms": 90, "positions_from_the_learned_potential_A": [[-6.4, 3.73, 6.98], [-8.96, 2.08, 7.76], [-8.97, 7.06, 7.61], [-6.4, 1.16, 9.34], [-6.41, 6.07, 9.4], [-8.96, 4.01, 10.19], [-8.96, 8.0, 11.64], [-6.4, 2.05, 12.35], [-6.4, 5.27, 12.59], [-8.96, 2.82, 14.07], [-8.96, 6.04, 14.31], [-6.4, 0.15, 15.01], [-6.4, 4.2, 16.43], [-8.96, 1.99, 17.13], [-8.96, 6.86, 17.37], [-6.4, 1.23, 18.85], [-6.4, 6.1, 19.09], [-8.96, 3.89, 19.79], [-8.96, 7.94, 21.21], [-6.4, 2.05, 21.91], [-6.4, 5.27, 22.15], [-8.96, 2.82, 23.63], [-8.96, 6.04, 23.87], [-6.39, 0.16, 24.59], [-6.37, 3.86, 26.15], [-8.9, 1.99, 26.75], [-8.79, 6.85, 26.98], [-6.49, 0.89, 29.14], [-5.97, 5.89, 28.51], [-9.56, 4.31, 30.02], [-1.28, 3.73, 6.98], [-3.84, 2.08, 7.76], [-3.85, 7.06, 7.61], [-1.28, 1.16, 9.34], [-1.29, 6.07, 9.4], [-3.84, 4.01, 10.19], [-3.84, 8.0, 11.64], [-1.28, 2.05, 12.35], [-1.28, 5.27, 12.59], [-3.84, 2.82, 14.07], [-3.84, 6.04, 14.31], [-1.28, 0.15, 15.01], [-1.28, 4.2, 16.43], [-3.84, 1.99, 17.13], [-3.84, 6.86, 17.37], [-1.28, 1.23, 18.85], [-1.28, 6.1, 19.09], [-3.84, 3.89, 19.79], [-3.84, 7.94, 21.21], [-1.28, 2.05, 21.91], [-1.28, 5.27, 22.15], [-3.84, 2.82, 23.63], [-3.84, 6.04, 23.87], [-1.27, 0.16, 24.58], [-1.32, 3.83, 26.16], [-3.87, 1.86, 26.65], [-3.82, 6.87, 26.71], [-1.1, 0.84, 29.22], [-1.68, 5.87, 28.52], [-3.82, 3.65, 29.23], [-11.52, 3.73, 6.98], [-14.08, 2.08, 7.76], [-14.09, 7.06, 7.61], [-11.52, 1.16, 9.34], [-11.53, 6.07, 9.4], [-14.08, 4.01, 10.19], [-14.08, 8.0, 11.64], [-11.52, 2.05, 12.35], [-11.52, 5.27, 12.59], [-14.08, 2.82, 14.07], [-14.08, 6.04, 14.31], [-11.52, 0.15, 15.01], [-11.52, 4.2, 16.43], [-14.08, 1.99, 17.13], [-14.08, 6.86, 17.37], [-11.52, 1.23, 18.85], [-11.52, 6.1, 19.09], [-14.08, 3.89, 19.79], [-14.08, 7.94, 21.21], [-11.52, 2.05, 21.91], [-11.52, 5.27, 22.15], [-14.08, 2.82, 23.63], [-14.08, 6.04, 23.87], [-11.52, 0.07, 24.63], [-11.5, 4.24, 25.96], [-14.17, 1.96, 26.74], [-14.25, 6.82, 26.94], [-11.54, 1.33, 28.21], [-11.52, 6.27, 28.29], [-13.53, 4.37, 30.01], [-1.92, 2.06, 49.02], [-15.06, 2.06, 48.87], [-0.29, 6.1, 48.87], [-11.51, 4.08, 47.43], [-15.35, 4.08, 47.43], [-1.91, 4.06, 45.94], [-13.43, 4.09, 45.94], [-1.91, 2.05, 44.56], [-1.91, 6.1, 44.56], [-15.35, 2.05, 43.08], [-15.35, 6.1, 43.08], [-11.51, 4.08, 41.69], [-15.35, 4.08, 41.69], [-1.91, 4.08, 40.22], [-13.43, 4.08, 40.22], [-13.43, 6.1, 38.83], [-13.43, 2.05, 38.83], [-15.35, 2.05, 37.35], [-15.35, 6.1, 37.35], [-11.51, 4.07, 36.0], [-0.03, 4.05, 36.0], [-1.92, 4.02, 34.48], [-13.46, 4.01, 34.54], [-13.54, 6.12, 33.37], [-13.48, 2.09, 32.99], [-0.13, 2.56, 31.5], [-15.24, 6.59, 31.71], [-1.13, 4.85, 30.59], [-9.6, 2.06, 49.02], [-7.38, 2.06, 48.87], [-7.97, 6.1, 48.87], [-3.83, 4.08, 47.43], [-7.67, 4.08, 47.43], [-9.59, 4.06, 45.94], [-5.75, 4.09, 45.94], [-9.59, 2.05, 44.56], [-9.59, 6.1, 44.56], [-7.67, 2.05, 43.08], [-7.67, 6.1, 43.08], [-3.83, 4.08, 41.69], [-7.67, 4.08, 41.69], [-9.59, 4.08, 40.22], [-5.75, 4.08, 40.22], [-5.75, 6.1, 38.83], [-5.75, 2.05, 38.83], [-7.67, 2.05, 37.35], [-7.67, 6.1, 37.35], [-3.83, 4.08, 35.98], [-7.62, 4.05, 36.0], [-9.56, 4.0, 34.53], [-5.73, 4.01, 34.47], [-5.8, 6.1, 33.19], [-5.6, 2.01, 32.97], [-7.53, 2.54, 31.47], [-7.77, 6.55, 31.7], [-6.58, 4.82, 30.53], [-5.76, 6.1, 49.02], [-3.54, 6.1, 48.87], [-4.13, 2.06, 48.87], [-15.35, 0.03, 47.43], [-3.83, 0.03, 47.43], [-5.75, 0.02, 45.94], [-1.91, 0.05, 45.94], [-5.75, 6.1, 44.56], [-5.75, 2.05, 44.56], [-3.83, 6.1, 43.08], [-3.83, 2.05, 43.08], [-15.35, 0.03, 41.69], [-3.83, 0.03, 41.69], [-5.75, 0.03, 40.22], [-1.91, 0.03, 40.22], [-1.91, 2.05, 38.83], [-1.91, 6.1, 38.83], [-3.83, 6.1, 37.35], [-3.83, 2.05, 37.35], [-0.0, 0.05, 35.99], [-3.83, 0.04, 35.99], [-5.73, 0.06, 34.47], [-1.92, 0.07, 34.48], [-2.06, 2.03, 32.98], [-1.86, 6.12, 33.2], [-3.81, 5.5, 31.81], [-3.82, 1.38, 31.29], [-3.83, 6.72, 29.72], [-13.44, 6.1, 49.02], [-11.22, 6.1, 48.87], [-11.81, 2.06, 48.87], [-7.67, 0.03, 47.43], [-11.51, 0.03, 47.43], [-13.43, 0.02, 45.94], [-9.59, 0.05, 45.94], [-13.43, 6.1, 44.56], [-13.43, 2.05, 44.56], [-11.51, 6.1, 43.08], [-11.51, 2.05, 43.08], [-7.67, 0.03, 41.69], [-11.51, 0.03, 41.69], [-13.43, 0.03, 40.22], [-9.59, 0.03, 40.22], [-9.59, 2.05, 38.83], [-9.59, 6.1, 38.83], [-11.51, 6.1, 37.35], [-11.51, 2.05, 37.35], [-7.64, 0.05, 35.99], [-11.5, 0.06, 36.0], [-13.43, 0.15, 34.5], [-9.58, 0.14, 34.49], [-9.54, 2.08, 32.98], [-9.47, 6.11, 33.36], [-11.51, 5.68, 32.04], [-11.52, 1.79, 31.3], [-11.54, 7.37, 30.4]], "relaxed_positions_A": [[-6.4, 3.73, 6.98], [-8.96, 2.08, 7.76], [-8.97, 7.06, 7.61], [-6.4, 1.16, 9.34], [-6.41, 6.07, 9.4], [-8.96, 4.01, 10.19], [-8.96, 8.0, 11.64], [-6.4, 2.05, 12.35], [-6.4, 5.27, 12.59], [-8.96, 2.82, 14.07], [-8.96, 6.04, 14.31], [-6.4, 0.15, 15.01], [-6.4, 4.2, 16.43], [-8.96, 1.99, 17.13], [-8.96, 6.86, 17.37], [-6.4, 1.23, 18.85], [-6.4, 6.1, 19.09], [-8.96, 3.89, 19.79], [-8.96, 7.94, 21.21], [-6.4, 2.05, 21.91], [-6.4, 5.27, 22.15], [-8.96, 2.82, 23.63], [-8.96, 6.04, 23.87], [-6.36, 0.17, 24.54], [-6.36, 3.87, 26.12], [-8.89, 2.01, 26.78], [-8.78, 6.87, 26.93], [-6.53, 0.89, 29.17], [-6.01, 5.87, 28.53], [-9.51, 4.34, 29.96], [-1.28, 3.73, 6.98], [-3.84, 2.08, 7.76], [-3.85, 7.06, 7.61], [-1.28, 1.16, 9.34], [-1.29, 6.07, 9.4], [-3.84, 4.01, 10.19], [-3.84, 8.0, 11.64], [-1.28, 2.05, 12.35], [-1.28, 5.27, 12.59], [-3.84, 2.82, 14.07], [-3.84, 6.04, 14.31], [-1.28, 0.15, 15.01], [-1.28, 4.2, 16.43], [-3.84, 1.99, 17.13], [-3.84, 6.86, 17.37], [-1.28, 1.23, 18.85], [-1.28, 6.1, 19.09], [-3.84, 3.89, 19.79], [-3.84, 7.94, 21.21], [-1.28, 2.05, 21.91], [-1.28, 5.27, 22.15], [-3.84, 2.82, 23.63], [-3.84, 6.04, 23.87], [-1.3, 0.17, 24.54], [-1.34, 3.85, 26.12], [-3.86, 1.83, 26.65], [-3.82, 6.84, 26.71], [-1.11, 0.86, 29.21], [-1.64, 5.86, 28.54], [-3.83, 3.64, 29.19], [-11.52, 3.73, 6.98], [-14.08, 2.08, 7.76], [-14.09, 7.06, 7.61], [-11.52, 1.16, 9.34], [-11.53, 6.07, 9.4], [-14.08, 4.01, 10.19], [-14.08, 8.0, 11.64], [-11.52, 2.05, 12.35], [-11.52, 5.27, 12.59], [-14.08, 2.82, 14.07], [-14.08, 6.04, 14.31], [-11.52, 0.15, 15.01], [-11.52, 4.2, 16.43], [-14.08, 1.99, 17.13], [-14.08, 6.86, 17.37], [-11.52, 1.23, 18.85], [-11.52, 6.1, 19.09], [-14.08, 3.89, 19.79], [-14.08, 7.94, 21.21], [-11.52, 2.05, 21.91], [-11.52, 5.27, 22.15], [-14.08, 2.82, 23.63], [-14.08, 6.04, 23.87], [-11.52, 0.09, 24.61], [-11.51, 4.25, 25.96], [-14.18, 1.98, 26.76], [-14.26, 6.86, 26.91], [-11.55, 1.35, 28.24], [-11.52, 6.29, 28.29], [-13.57, 4.4, 29.96], [-1.92, 2.07, 49.07], [-15.06, 2.07, 48.91], [-0.29, 6.11, 48.91], [-11.51, 4.09, 47.47], [-15.35, 4.09, 47.47], [-1.91, 4.07, 45.98], [-13.43, 4.1, 45.98], [-1.91, 2.07, 44.6], [-1.91, 6.11, 44.6], [-15.35, 2.07, 43.12], [-15.35, 6.11, 43.12], [-11.51, 4.09, 41.74], [-15.35, 4.09, 41.74], [-1.91, 4.09, 40.26], [-13.43, 4.09, 40.26], [-13.43, 6.11, 38.87], [-13.43, 2.07, 38.87], [-15.35, 2.07, 37.39], [-15.35, 6.11, 37.39], [-11.51, 4.08, 36.01], [-0.03, 4.06, 36.03], [-1.92, 4.04, 34.52], [-13.45, 4.0, 34.57], [-13.53, 6.11, 33.37], [-13.46, 2.08, 32.98], [-0.11, 2.57, 31.54], [-15.26, 6.6, 31.77], [-1.19, 4.87, 30.66], [-9.6, 2.07, 49.07], [-7.38, 2.07, 48.91], [-7.97, 6.11, 48.91], [-3.83, 4.09, 47.47], [-7.67, 4.09, 47.47], [-9.59, 4.07, 45.98], [-5.75, 4.1, 45.98], [-9.59, 2.07, 44.6], [-9.59, 6.11, 44.6], [-7.67, 2.07, 43.12], [-7.67, 6.11, 43.12], [-3.83, 4.09, 41.74], [-7.67, 4.09, 41.74], [-9.59, 4.09, 40.26], [-5.75, 4.09, 40.26], [-5.75, 6.11, 38.87], [-5.75, 2.07, 38.87], [-7.67, 2.07, 37.39], [-7.67, 6.11, 37.39], [-3.83, 4.09, 36.01], [-7.63, 4.06, 36.03], [-9.56, 3.99, 34.57], [-5.74, 4.03, 34.52], [-5.79, 6.12, 33.22], [-5.6, 2.04, 32.99], [-7.54, 2.56, 31.53], [-7.75, 6.59, 31.76], [-6.53, 4.84, 30.61], [-5.76, 6.12, 49.07], [-3.54, 6.11, 48.91], [-4.13, 2.07, 48.91], [-15.35, 0.05, 47.47], [-3.83, 0.05, 47.47], [-5.75, 0.03, 45.98], [-1.91, 0.06, 45.98], [-5.75, 6.11, 44.6], [-5.75, 2.07, 44.6], [-3.83, 6.11, 43.12], [-3.83, 2.07, 43.12], [-15.35, 0.04, 41.74], [-3.83, 0.04, 41.74], [-5.75, 0.04, 40.26], [-1.91, 0.04, 40.26], [-1.91, 2.07, 38.87], [-1.91, 6.11, 38.87], [-3.83, 6.11, 37.39], [-3.83, 2.07, 37.39], [0.0, 0.06, 36.01], [-3.83, 0.05, 36.02], [-5.73, 0.09, 34.51], [-1.93, 0.1, 34.52], [-2.06, 2.05, 33.0], [-1.87, 6.14, 33.23], [-3.82, 5.51, 31.82], [-3.82, 1.44, 31.36], [-3.83, 6.69, 29.69], [-13.44, 6.12, 49.07], [-11.22, 6.11, 48.91], [-11.81, 2.07, 48.91], [-7.67, 0.05, 47.47], [-11.51, 0.05, 47.47], [-13.43, 0.03, 45.98], [-9.59, 0.06, 45.98], [-13.43, 6.11, 44.6], [-13.43, 2.07, 44.6], [-11.51, 6.11, 43.12], [-11.51, 2.07, 43.12], [-7.67, 0.04, 41.74], [-11.51, 0.04, 41.74], [-13.43, 0.04, 40.26], [-9.59, 0.04, 40.26], [-9.59, 2.07, 38.87], [-9.59, 6.11, 38.87], [-11.51, 6.11, 37.39], [-11.51, 2.07, 37.39], [-7.65, 0.06, 36.0], [-11.51, 0.07, 36.02], [-13.42, 0.14, 34.53], [-9.59, 0.13, 34.53], [-9.56, 2.07, 32.98], [-9.49, 6.1, 33.36], [-11.51, 5.63, 32.04], [-11.51, 1.76, 31.35], [-11.5, 7.34, 30.41]], "largest_force_eV_per_A": 0.022}, "notes_on_the_results": {"warnings": ["ZnSe's bare levels, and so the dipole, are those of its partly filled plane, and may be far from a real surface's. So may the line-up, where the crystals hardly bond.", "The joined cell has rearranged, moving an atom of Zn in ZnSe by 1.6 Å, and another search could end elsewhere.", "The crystals have begun to react or mix, and the values include that. These atoms have lost at least half of their shortest bonds to their own crystal, and are bonded to the other: 1 Zn of ZnSe (from Se to Si).", "Alone, the slab of ZnSe has rearranged, moving an atom of Zn by 1.2 Å. Its bare levels are that slab's, and the work is measured against it."]}, "run_times": ["structure search with the learned potential PET-MAD and D3 (202 atoms): 447 s on 16 vCPUs (Intel Xeon).", "r²SCAN+rVV10 potentials and edges of a bulk crystal in our DFT code, 2 runs (2 to 12 atoms): 5 to 6 s each on 16 vCPUs (AMD EPYC, Intel Xeon).", "HSE06 band edges of a bulk crystal in our DFT code, 2 runs (2 to 12 atoms): 6 to 10 s each on 16 vCPUs (AMD EPYC).", "r²SCAN+rVV10 relaxation of a slab in our DFT code, 5 runs (90 to 202 atoms): 145 to 1,111 s each on 16 vCPUs (AMD EPYC, Intel Xeon).", "r²SCAN+rVV10 single point of a slab in our DFT code, 2 runs (202 atoms): 294 to 561 s each on 60 vCPUs (Intel Xeon).", "r²SCAN+rVV10 single point of a slab in our DFT code, 3 runs (90 to 112 atoms): 68 to 280 s each on 16 vCPUs (Intel Xeon)."]}